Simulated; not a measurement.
{"formula": "Zr3Rh4Ge2Si2", "space_group": "Immm", "property": "Bader charges", "method": {"name": "r²SCAN, with Bader's analysis of the density", "program": "our DFT code", "known_error": "In our tests on over 100 crystals, our DFT code's and VASP's mean charges of an element differed by 0.01 e in the median, and by about 0.3 e at most, in perchlorates, where our DFT code's match a calculation with all the electrons."}, "notes": ["A Bader charge is not an oxidation state: in a salt it's usually smaller, and in an alloy it also counts how the atoms share the space.", "Our own script averages the atoms' charges, and gives any maximum of the density on a bond between two like atoms of a non-metal or metalloid to those atoms.", "Electrons between the atoms, as in an electride, count as an atom's unless the density has a maximum there."], "values": {"mean_charges_e": {"Zr": 1.66, "Rh": -0.97, "Ge": -0.89, "Si": 0.34}, "mean_basin_volumes_Å3": {"Zr": 13.8, "Rh": 17.9, "Ge": 19.3, "Si": 12.1}}, "structure": {"cell": {"a": 3.847, "b": 6.877, "c": 13.298}, "sites": [["Zr", "2a", 0, 0, 0], ["Zr", "4j", 0.5, 0, 0.3744], ["Rh", "8l", 0, 0.2976, 0.3231], ["Ge", "4h", 0, 0.1973, 0.5], ["Si", "4i", 0, 0, 0.2161]], "relaxed_in": "r²SCAN", "starting_structure": "a guess, made by putting other elements into another crystal's structure, and relaxing or resizing it with learned potentials"}, "ground_state": {"method": "r²SCAN", "program": "our DFT code", "energy_above_hull_meV_per_atom": 0, "magnetic_order": "none"}, "run_times": {"this_property": ["Our DFT code, r²SCAN single point with Bader charges (11 atoms, 540 k-points): 45 s on 4 vCPUs (AMD EPYC)."]}}